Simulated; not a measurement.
{"material": "R-3c Ga₂O₃(01-12) on P2/c GdTaO₄(001)", "family": "junctions of semiconductors and insulators", "design": {"substrate": "GdTaO4", "film": "Ga2O3 R-3c", "fit": 1}, "method": "One abrupt interface between two stoichiometric slabs in vacuum, at 0 K, with the film strained to the substrate. Indices are on the axes of each space group's standard setting. Each crystal was relaxed beforehand in r²SCAN+rVV10 in VASP. The learned potential PET-MAD ranked its faces and endings, and with D3 chose the arrangement, and but for magnetic metals and some other magnets set the film's thinning and inner displacements and each slab's far face, which DFT holds as they are. r²SCAN+rVV10 in our DFT code (PAW, 480 eV, dipole correction) relaxed up to 6 Å on each side of the interface, and the same atoms of each slab alone, for up to three pairs of endings. The values are those of the pair with the highest work of separation less the cost of its two cuts, which is the potential's less what the bare slabs gain in DFT. Band edges are those of the unstrained bulk crystals in HSE06, plus any spin–orbit shift from r²SCAN in VASP, lined up by the atoms' potentials in each slab's middle, and followed to the interface along any field there.", "check_against_measurements": {"summary": "The valence offsets were compared with published measurements on 103 pairs, whatever face was measured, and the conduction offsets on 40, many of them derived from measured gaps. They were 0.91 and 0.93 eV off (root mean square). Half of the valence offsets were within 0.38 eV, but 19 missed by over 1 eV, and the worst by 3.9 eV. Sorted afterwards, those with a face that is said to be made neutral by a partly filled plane, or with a warning of a field, did no better than predicting no change, and those with a gap of over 6 eV were about 1.2 eV off. The work and the dipole are unchecked. About a fifth of the library was added after this comparison: most of its magnets, ordered alloys and semimetals, every crystal of over 24 atoms, and those with Pr, Nd or a noble gas.", "properties": {"valence offset": {"bar": "missed, with a mean error in a change of 0.92 eV, against a bar of 0.35 and 1.76 for predicting no change", "least_change_taken_as_resolved": "0.95 eV"}, "conduction offset": {"bar": "missed, with a mean error in a change of 0.70 eV, against a bar of 0.35 and 1.42 for predicting no change", "least_change_taken_as_resolved": "0.95 eV"}}}, "known_limit": "Where our DFT code holds a lanthanide's 4f shell in the core, it uses pslibrary's PAW files with an added f projector. That projector was set by agreement with VASP, so a repeat in VASP isn't wholly independent. Our DFT code often warns that a k-mesh, which is shifted off Γ, lacks the crystal's symmetry. For 107 bulk crystals with that warning, the HSE06 gaps were within 0.1 eV of VASP's. Its effect on the slabs is untested.", "warnings": ["The 4f electrons of Gd are held in the core, as for a trivalent atom, by pslibrary's PAW files with an added f projector that was set by agreement with VASP.", "Nothing tests how far the two crystals would react in time, or whether this interface could be grown. Other faces, endings or oxygen contents can give very different values."], "caution": "Some of these results are doubtful; see the notes after them.", "substrate": {"formula": "GdTaO4", "space_group": "P2/c", "lattice_lengths_A": [5.141, 5.462, 5.326], "face": "(001)", "cells_in_the_ending": 1, "outer_planes_before_relaxing": "O, O at 0.5 Å, GdTa at 1.3 Å, O at 2.1 Å (the cut goes through a plane of O₂, and leaves it partly filled, with O)", "on_the_relaxed_bare_face": "each element's outermost atom lies at a depth of 0.0 Å for O, 1.1 Å for Gd and 1.1 Å for Ta", "hse06_gap_eV": 5.6, "r2scan_rvv10_gap_without_spin_orbit_coupling_eV": 4.54, "spin_orbit_coupling_included": true, "bare_ionisation_energy_eV": 8.46, "bare_electron_affinity_eV": 2.85}, "film": {"formula": "Ga2O3", "space_group": "R-3c", "lattice_lengths_A": [4.985, 4.985, 13.421], "face": "(01-12)", "cells_in_the_ending": 1, "outer_planes_before_relaxing": "O₂, Ga₂ at 0.3 Å, O₂ at 1.1 Å, Ga₂ at 1.9 Å", "on_the_relaxed_bare_face": "each element's outermost atom lies at a depth of 0.0 Å for O and 0.4 Å for Ga", "note": "The lattice lengths are the unstrained crystal's, and the bare levels the strained film's.", "hse06_gap_eV": 4.63, "r2scan_rvv10_gap_without_spin_orbit_coupling_eV": 3.53, "spin_orbit_coupling_included": true, "bare_ionisation_energy_eV": 8.16, "bare_electron_affinity_eV": 3.52}, "fit": "1 cell of Ga₂O₃(01-12) on 1 of GdTaO₄(001), with [2-1-10] along [100], in 28.1 Å² and 92 atoms; the film is strained by +3.1% and +2.7% in the plane and −2.7% along its normal", "values": {"valence_offset_eV": -0.67, "conduction_offset_eV": -1.64, "work_of_separation_J_per_m2": 2.62, "shortest_distance_across_A": 1.83, "interface_dipole_eV": -0.97, "alignment": "staggered (type II), with the lower conduction edge in Ga₂O₃ and the higher valence edge in GdTaO₄"}, "standard_errors": {}, "definitions": {"valence_offset_eV": "The film's valence edge less the substrate's.", "conduction_offset_eV": "The film's conduction edge less the substrate's.", "work_of_separation_J_per_m2": "The energy to part the interface into two relaxed slabs, with the film still strained.", "shortest_distance_across_A": "The shortest distance between an atom of the substrate and one of the film.", "interface_dipole_eV": "How far joining raises the film's levels against the substrate's, from where a common vacuum level puts them."}, "search": ["the learned potential PET-MAD, with D3's dispersion, relaxed 32 placings, and has a work of separation of 2.60 J/m² for this one", "GdTaO₄ ends, before relaxing and in one cell of its face, in O, O at 0.5 Å, GdTa at 1.3 Å, O at 2.1 Å (the cut goes through a plane of O₂, and leaves it partly filled, with O)", "Ga₂O₃ ends, before relaxing and in one cell of its face, in O₂, Ga₂ at 0.3 Å, O₂ at 1.1 Å, Ga₂ at 1.9 Å", "the potential has no spin, and was given Y in place of Gd"], "other_endings": [], "bonding": "shortest distance across 1.83 Å (Ga–O, the film's atom first); contacts within 1.17 times their covalent radii and 0.7 Å of both atoms' shortest: Ga–O 7.1 per nm² at 1.83–1.92 Å, O–Ta 3.6 per nm² at 2.06 Å, O–Gd 3.6 per nm² at 2.33 Å", "structure": {"cell_A": [[5.141, 0.0, 0.0], [0.0, 5.462, 0.0], [0.0, 0.0, 50.4]], "symbols": "O O Gd Ta O O O O Gd Ta O O O O Gd Ta O O O O Gd Ta O O O O Gd Ta O O O O Gd Ta O O O O Gd Ta O O O O Ga Ga O O Ga Ga O O O O Ga Ga O O Ga Ga O O O O Ga Ga O O Ga Ga O O O O Ga Ga O O Ga Ga O O O O Ga Ga O O Ga Ga O O", "substrate_atoms": 42, "positions_from_the_learned_potential_A": [[0.25, 2.74, 7.63], [3.38, 5.14, 7.82], [1.88, 1.29, 8.73], [4.48, 3.94, 8.68], [0.67, 5.08, 9.43], [3.16, 2.97, 9.77], [0.49, 2.45, 10.24], [3.1, 0.41, 10.5], [1.69, 4.16, 11.31], [4.28, 1.62, 11.32], [0.29, 0.4, 12.12], [2.93, 2.41, 12.54], [0.17, 3.02, 12.74], [2.78, 5.01, 13.17], [1.39, 1.28, 13.95], [3.96, 3.79, 13.95], [0.0, 5.01, 14.73], [2.63, 3.07, 15.23], [4.99, 2.39, 15.32], [2.47, 0.46, 15.81], [1.08, 4.18, 16.59], [3.65, 1.68, 16.59], [4.84, 0.46, 17.38], [2.32, 2.39, 17.87], [4.68, 3.07, 17.96], [2.16, 5.01, 18.45], [0.77, 1.28, 19.24], [3.34, 3.79, 19.24], [4.53, 5.01, 20.02], [1.99, 3.09, 20.5], [4.33, 2.36, 20.54], [1.81, 0.5, 21.11], [0.49, 4.22, 21.88], [3.02, 1.72, 21.87], [4.2, 0.47, 22.62], [1.65, 2.49, 23.13], [4.05, 3.13, 23.09], [1.59, 5.03, 23.8], [0.13, 1.27, 24.38], [2.81, 3.78, 24.53], [4.3, 4.72, 25.21], [3.26, 1.95, 25.22], [0.9, 1.01, 42.77], [1.98, 3.74, 42.76], [2.5, 0.1, 42.34], [0.39, 2.83, 42.34], [4.34, 4.25, 41.82], [3.69, 1.52, 41.82], [0.08, 0.35, 41.05], [2.8, 3.08, 41.05], [1.9, 5.09, 40.58], [0.99, 2.36, 40.58], [3.53, 3.26, 39.28], [4.5, 0.52, 39.28], [0.16, 2.52, 38.89], [2.72, 5.25, 38.89], [1.72, 1.28, 38.18], [1.16, 4.01, 38.18], [2.73, 2.76, 37.46], [0.15, 0.03, 37.46], [4.52, 2.02, 37.11], [3.5, 4.75, 37.11], [0.93, 0.2, 35.72], [1.95, 2.93, 35.72], [2.72, 4.92, 35.37], [0.16, 2.19, 35.37], [4.29, 3.68, 34.65], [3.73, 0.94, 34.65], [0.16, 5.16, 33.93], [2.72, 2.43, 33.93], [1.95, 4.41, 33.58], [0.93, 1.69, 33.58], [3.5, 2.6, 32.18], [4.52, 5.33, 32.18], [0.15, 1.86, 31.84], [2.73, 4.59, 31.84], [1.72, 0.61, 31.1], [1.16, 3.34, 31.11], [2.72, 2.1, 30.41], [0.15, 4.83, 30.39], [4.51, 1.36, 30.04], [3.5, 4.07, 30.07], [0.94, 4.97, 28.65], [1.92, 2.31, 28.64], [2.7, 4.21, 28.34], [0.1, 1.57, 28.3], [4.23, 3.06, 27.59], [3.67, 0.26, 27.65], [0.11, 4.57, 26.87], [2.63, 1.68, 26.92], [1.79, 3.74, 26.3], [0.85, 1.01, 26.56]], "relaxed_positions_A": [[0.25, 2.74, 7.63], [3.38, 5.14, 7.82], [1.88, 1.29, 8.73], [4.48, 3.94, 8.68], [0.67, 5.08, 9.43], [3.16, 2.97, 9.77], [0.49, 2.45, 10.24], [3.1, 0.41, 10.5], [1.69, 4.16, 11.31], [4.28, 1.62, 11.32], [0.29, 0.4, 12.12], [2.93, 2.41, 12.54], [0.17, 3.02, 12.74], [2.78, 5.01, 13.17], [1.39, 1.28, 13.95], [3.96, 3.79, 13.95], [0.0, 5.01, 14.73], [2.63, 3.07, 15.23], [4.99, 2.39, 15.32], [2.47, 0.46, 15.81], [1.08, 4.18, 16.59], [3.65, 1.68, 16.59], [4.84, 0.46, 17.38], [2.32, 2.39, 17.87], [4.68, 3.07, 17.96], [2.16, 5.01, 18.45], [0.77, 1.28, 19.24], [3.34, 3.79, 19.24], [4.53, 5.01, 20.02], [2.0, 3.08, 20.51], [4.35, 2.38, 20.59], [1.82, 0.5, 21.14], [0.48, 4.2, 21.9], [3.02, 1.73, 21.89], [4.18, 0.45, 22.66], [1.65, 2.49, 23.15], [4.05, 3.09, 23.16], [1.58, 5.01, 23.86], [0.12, 1.28, 24.43], [2.79, 3.76, 24.58], [4.27, 4.7, 25.27], [3.2, 1.92, 25.28], [0.87, 0.99, 42.82], [1.96, 3.72, 42.82], [2.47, 0.08, 42.39], [0.36, 2.81, 42.39], [4.31, 4.23, 41.88], [3.66, 1.5, 41.88], [0.05, 0.33, 41.1], [2.78, 3.06, 41.1], [1.87, 5.07, 40.63], [0.96, 2.33, 40.64], [3.5, 3.23, 39.33], [4.47, 0.5, 39.33], [0.14, 2.49, 38.95], [2.69, 5.23, 38.94], [1.69, 1.25, 38.23], [1.14, 3.98, 38.23], [2.7, 2.74, 37.51], [0.13, 0.0, 37.51], [4.49, 1.99, 37.17], [3.48, 4.72, 37.16], [0.91, 0.18, 35.77], [1.92, 2.91, 35.77], [2.7, 4.89, 35.42], [0.13, 2.17, 35.42], [4.26, 3.65, 34.7], [3.71, 0.92, 34.7], [0.13, 5.13, 33.98], [2.7, 2.4, 33.98], [1.92, 4.39, 33.63], [0.91, 1.66, 33.63], [3.48, 2.58, 32.24], [4.5, 5.31, 32.24], [0.12, 1.83, 31.89], [2.7, 4.56, 31.89], [1.69, 0.59, 31.16], [1.13, 3.31, 31.18], [2.69, 2.08, 30.46], [0.12, 4.8, 30.44], [4.48, 1.33, 30.1], [3.47, 4.05, 30.13], [0.91, 4.93, 28.72], [1.89, 2.28, 28.71], [2.66, 4.18, 28.38], [0.06, 1.57, 28.36], [4.19, 3.04, 27.65], [3.63, 0.24, 27.72], [0.08, 4.56, 26.93], [2.59, 1.64, 26.98], [1.76, 3.74, 26.36], [0.8, 0.99, 26.64]], "largest_force_eV_per_A": 0.04}, "notes_on_the_results": {"warnings": ["GdTaO₄'s bare levels, and so the dipole, are those of its partly filled plane, and may be far from a real surface's. So may the line-up, where the crystals hardly bond.", "Alone, the slab of Ga₂O₃ carries a field, by which its bare levels were moved 0.15 eV.", "The joined cell has rearranged, moving an atom of O in GdTaO₄ by 2.2 Å, and another search could end elsewhere."]}, "run_times": ["structure search with the learned potential PET-MAD and D3 (92 atoms): 308 s on 16 vCPUs (AMD EPYC).", "r²SCAN+rVV10 potentials and edges of a bulk crystal in our DFT code (12 atoms): 5 s on 16 vCPUs (AMD EPYC).", "HSE06 band edges of a bulk crystal in our DFT code (12 atoms): 31 s on 16 vCPUs (AMD EPYC).", "r²SCAN+rVV10 potentials and edges of a bulk crystal in our DFT code (10 atoms): 5 s on 16 vCPUs (AMD EPYC).", "HSE06 band edges of a bulk crystal in our DFT code (10 atoms): 7 s on 16 vCPUs (AMD EPYC).", "r²SCAN+rVV10 relaxation of a slab in our DFT code, 2 runs (42 to 92 atoms): 130 to 826 s each on 16 vCPUs (AMD EPYC, Intel Xeon).", "r²SCAN+rVV10 single point of a slab in our DFT code, 2 runs (42 to 92 atoms): 34 to 177 s each on 16 vCPUs (AMD EPYC).", "r²SCAN+rVV10 relaxation of a slab in our DFT code (50 atoms): 62 s on 16 vCPUs (AMD EPYC).", "r²SCAN+rVV10 single point of a slab in our DFT code (50 atoms): 28 s on 16 vCPUs (Intel Xeon)."]}